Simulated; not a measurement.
{"formula": "La3YV4O16", "space_group": "C222", "property": "lattice thermal conductivity", "of": {"temperature_K": 300}, "method": {"name": "the phonons' Boltzmann equation with three-phonon, four-phonon and isotope scattering, and wave-like tunnelling between branches, on forces from r²SCAN", "program": "The DFT code, phono3py 4.13 and FourPhonon 1.3, with our own scripts for the force constants", "known_error": "In our test of r²SCAN near 300 K on 44 crystals that are bonded in three dimensions, it lay typically 13% above single crystals' measured values and 50% above polycrystals', and one in ten was off by a factor of 2."}, "notes": ["La and Y are ordered here on sites with like surroundings, over which a real sample may mix them at random. The conductivity is the ordered model's. Scattering by disorder is left out, so the disordered alloy's may be several times lower, above all where it mixes unlike masses.", "The conductivity is a mean over directions, for the perfect lattice as it is at 0 K, whether or not that survives to this temperature.", "The force constants were fitted to the forces in 70 randomly displaced supercells, with Born charges found by perturbation theory with r²SCAN.", "The strongest bonds set the cubic forces' share, which says little of a loosely held atom.", "The carriers' medians are weighted by the heat that each mode carries, and that of the free path needn't be the product of the other two. These medians follow whichever modes still carry the heat, so more scattering can raise them.", "Branches are counted from the lowest at each wavevector.", "The phonons' mesh has 350 wavevectors, and a listed mode's share of the heat is that of all its equivalent wavevectors together. The modes nearest Γ also stand for the longer waves that the mesh misses, so their shares, and those of the lowest frequencies, depend on the mesh.", "Tunnelling between branches is in the conductivity, and is left out of the shares of the heat and of the medians.", "An element's sites are numbered in the order in which the structure lists them.", "Wavevectors q are in the reciprocal axes of the conventional cell. After ≡ comes the shortest equivalent one.", "The remaining notes are on the crystal's structure and ground state.", "In our tests on thirteen oxides of pentavalent V, the gap in r²SCAN was from 13% narrower than the measured one to 30% wider, and more often wider."], "structure": {"cell": {"a": 6.484, "b": 10.388, "c": 10.491}, "sites": [["La", "2a", 0, 0, 0], ["La", "4k", 0.25, 0.25, 0.2551], ["Y", "2c", 0.5, 0, 0.5], ["V", "2b", 0, 0.5, 0], ["V", "2d", 0, 0, 0.5], ["V", "4k", 0.25, 0.25, 0.7393], ["O", "8l", 0.085, 0.1609, 0.8305], ["O", "8l", 0.0845, 0.3429, 0.6507], ["O", "8l", 0.1677, 0.4101, 0.0885], ["O", "8l", 0.1732, 0.0874, 0.4128]], "relaxed_in": "r²SCAN", "starting_structure": "a guess, made by putting other elements into another crystal's structure, and relaxing or resizing it with learned potentials"}, "values": {"conductivity_W_per_m_K": 5.3, "conductivity_by_axis_W_per_m_K": {"a": 6.1, "b": 4.9, "c": 4.9}, "isotopically_pure_conductivity_W_per_m_K": 5.3, "conductivity_in_100_nm_grains_W_per_m_K": 3.9, "conductivity_by_axis_within_one_100_nm_grain_W_per_m_K": {"a": 4.7, "b": 3.6, "c": 3.5}, "frequency_below_which_heat_is_carried_in_100_nm_grains_cm-1": {"50%": 65, "90%": 174}, "percent_of_heat_by_the_lowest_three_branches_in_100_nm_grains": 66, "lattice_thermal_diffusivity_mm2_per_s": 2.5, "isochoric_heat_capacity_MJ_per_m3_K": 2.12, "heat_carriers": {"median_free_path_nm": 29, "median_speed_km_per_s": 3.4, "median_lifetime_ps": 7.7, "percent_of_heat_capacity_that_carries_half_the_heat": 1.1}, "frequency_below_which_heat_is_carried_cm-1": {"50%": 60, "90%": 155}, "percent_of_heat_by_frequency_cm-1": {"0 to 50": 40, "50 to 100": 43, "100 to 150": 6, "150 to 200": 4, "200 to 250": 0, "250 to 300": 1, "over 300": 5}, "percent_of_heat_by_branch": {"1": 30, "2": 26, "3": 19, "4": 5, "5": 3, "6": 1, "7 to 72": 16}, "modes_that_carry_the_most_heat": [{"branch": 3, "at": "q = (1/7, 1/5, 0)", "equivalent_wavevectors": 4, "frequency_cm-1": 65, "speed_km_per_s": 7.1, "lifetime_ps": 10, "percent_of_heat": 2.4}, {"branch": 3, "at": "q = (1/7, 1/5, 1/5)", "equivalent_wavevectors": 8, "frequency_cm-1": 75, "speed_km_per_s": 6.0, "lifetime_ps": 7.5, "percent_of_heat": 2.1}, {"branch": 1, "at": "q = (1/7, 1/5, 1/5)", "equivalent_wavevectors": 8, "frequency_cm-1": 24, "speed_km_per_s": 2.5, "lifetime_ps": 38, "percent_of_heat": 1.9}, {"branch": 1, "at": "q = (0, 0, 1/5)", "equivalent_wavevectors": 2, "frequency_cm-1": 18, "speed_km_per_s": 2.9, "lifetime_ps": 97, "percent_of_heat": 1.9}, {"branch": 3, "at": "q = (0, 0, 1/5)", "equivalent_wavevectors": 2, "frequency_cm-1": 34, "speed_km_per_s": 5.3, "lifetime_ps": 28, "percent_of_heat": 1.9}, {"branch": 1, "at": "q = (0, 2/5, 1/5)", "equivalent_wavevectors": 4, "frequency_cm-1": 35, "speed_km_per_s": 5.5, "lifetime_ps": 18, "percent_of_heat": 1.8}, {"branch": 1, "at": "q = (1/7, 1/5, 2/5)", "equivalent_wavevectors": 8, "frequency_cm-1": 38, "speed_km_per_s": 4.3, "lifetime_ps": 15, "percent_of_heat": 1.8}, {"branch": 1, "at": "q = (1/7, 2/5, 1/5)", "equivalent_wavevectors": 8, "frequency_cm-1": 39, "speed_km_per_s": 4.3, "lifetime_ps": 15, "percent_of_heat": 1.8}], "heat_capacity_weighted_anharmonic_linewidth_percent_of_frequency": 2.4, "cubic_forces_at_classical_thermal_displacements_percent_of_harmonic": 14, "four_phonon_percent_of_heat_carrying_phonons_scattering": 10, "tunnelling_percent_of_conductivity": 10}, "ground_state": {"method": "r²SCAN", "program": "dft", "energy_above_hull_meV_per_atom": 8, "magnetic_order": "none"}, "notes_on_the_results": {"notes": ["The conductivity would be 12% higher without four-phonon scattering, and 1% higher in the relaxation-time approximation.", "Our own correction for the longest sound waves, which phono3py's mesh samples poorly, gives 11% of the conductivity.", "The grains' walls are taken to scatter every phonon. The conductivity in grains includes 0.54 W/(m K) of tunnelling, which was calculated again with the walls' scattering added to the modes' widths. The values by axis within one grain include tunnelling.", "Tunnelling isn't calculated again for the mean values without four-phonon scattering and with one isotope of each element, but is held at 0.53 W/(m K).", "By the fitted force constants, the lowest optical mode at Γ is 79 cm⁻¹, moving the atoms mostly along a, with 60% of its kinetic energy on La (60% on La2), 20% on O and 19% on V (14% on V3); and the lowest mode of the waves that double the cell, at the zone-boundary point q = (1, 0, 0) ≡ (0, 1, 0), is 34 cm⁻¹, with 48% of its kinetic energy on La (34% on La2 and 15% on La1), 23% on O and 20% on V. Under 40 cm⁻¹ the fit can be off by tens of cm⁻¹, and can hide a weak instability. A mode can be low because its atoms are heavy, so these shares needn't show which atom is held most loosely.", "A separate calculation of its harmonic spectrum, by frozen waves, found no imaginary mode at its own wavevectors."]}, "run_times": {"this_property": ["Drawing of randomly displaced supercells: 2 s on 4 vCPUs (AMD EPYC).", "r²SCAN single point, 68 runs: from 6 s (72 atoms, 4 k-points) to 59 s (120 atoms, 4 k-points) on 16 vCPUs, summing to 24 min.", "r²SCAN single point, 6 runs: from 8 s to 12 s (both of those: 72 atoms, 2 k-points) on 4 vCPUs (AMD EPYC), summing to 60 s.", "r²SCAN DFPT permittivity and Born charges with their ground state (24 atoms, 32 k-points, further k-points of its own for the field's response): 39 s on 16 vCPUs (Intel Xeon).", "phono3py and FourPhonon, phonon Boltzmann transport with three-phonon scattering and randomly sampled four-phonon processes, after a fit of force constants to given forces (24 atoms, 350 three-phonon q-points): 8.6 min on 16 vCPUs (AMD EPYC).", "Together these used 9.0 vCPU-hours."]}}